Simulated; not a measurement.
{"formula": "Fr2AsOF5", "space_group": "I4mm", "property": "band gap", "method": {"name": "HSE06, without phonons or spin–orbit coupling, but for the values that name the coupling", "program": "dft", "known_error": "In our tests on crystals other than halides to which it gave 4 to 6 eV, HSE06 missed 14 measured band gaps by 0.4 eV on average, nearly always too narrow, and 28 edges of absorption by as much, either way."}, "notes": ["The change that spin–orbit coupling makes to the gap is from HSE06 made self-consistent with it.", "Coordinates of k are in the reciprocal axes of the conventional cell.", "The remaining notes are on the crystal's structure and ground state.", "Nearly all the compounds of Fr from which the hull is built are copies of like elements' compounds, so a missing competing phase is likelier than usual."], "values": {"band_gap_eV": 5.14, "gap_type": "indirect", "valence_top_at": "zone-boundary point k = (0, 0, 1)", "conduction_bottom_at": "Γ", "least_direct_gap_eV": 5.24, "least_direct_gap_at": "Γ", "band_gap_with_spin_orbit_eV": 5.08, "least_direct_gap_with_spin_orbit_eV": 5.2}, "structure": {"cell": {"a": 6.388, "c": 9.645}, "sites": [["Fr", "4b", 0, 0.5, 0], ["As", "2a", 0, 0, 0.2357], ["O", "2a", 0, 0, 0.0638], ["F", "2a", 0, 0, 0.4241], ["F", "8c", 0.1987, 0.1987, 0.2577]], "relaxed_in": "r²SCAN", "starting_structure": "a guess, made by putting other elements into another crystal's structure, with its cell estimated from like compounds, by learned potentials and a fit to DFT's volumes"}, "ground_state": {"method": "r²SCAN", "program": "dft", "energy_above_hull_meV_per_atom": 0, "band_gap_eV": 4.0, "band_gap_with_spin_orbit_eV": 3.95, "magnetic_order": "none"}, "run_times": {"this_property": ["HSE06 single point with band energies (9 atoms, 3×3×3 k-mesh, bands at 4 k-points): 19 s on 16 vCPUs (Intel Xeon).", "HSE06 single point (9 atoms, 16 k-points): 11 s on 16 vCPUs (Intel Xeon).", "HSE06+SOC single point (9 atoms, 16 k-points): 53 s on 16 vCPUs (AMD EPYC).", "Together these used 22 vCPU-minutes."]}}